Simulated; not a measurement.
{"series": "Wet etching by F⁻, with 3 further water molecules: M(OH)₂ with two M′H₃ groups, one of which leaves", "what_changes": "the elements M and M′", "about": "These values are gathered from the members' own records, and the series may have further members that aren't given here. A pair of members is compared in the methods that have both. The methods disagree on it if two put it in opposite orders, each by more than any stated margin, and it's otherwise too close to tell if one is within that margin. Signs are counted likewise. A percentage is null where the mean size is within the margin. Agreement between methods doesn't show that they're right.", "quantities": [{"quantity": "the free-energy barrier at 25 °C, in kJ/mol, as the largest rise from the separate reactants, their complex or an intermediate", "methods_and_checks": ["Each cluster is a free molecule, whose name gives the bond that breaks after a dash, or as atoms 1 and 2 of its SMILES, and one step's rate isn't a film's etch rate. The functionals' values are def2-TZVPD single points by PySCF 2.15.1, in SMD water unless another continuum is named, on B3LYP-D4's structures, which a learned potential proposed, and with B3LYP-D4's vibrations. Any CCSD(T) is Psi4 1.11's DLPNO, with MP2's correction to the basis limit and ωB97M-V's solvation. The separate reactants are the cluster alone, and the etchant with its waters, each at 1 mol/L but for water, which is pure. Every method's barrier is along the path whose top is the lowest found by ωB97M-V, though it may start from a minimum beside that path, and every method's highest free energy is on that same path, which needn't be the lowest by the other methods. These calculations missed their check against measurements. ωB97M-V's barriers are 13 kJ/mol (17%) off on average for molecules in water, and order 49 of 53 clearly different pairs rightly, but its differences are about as far off as the measured ones are large. Against films' etch rates it's 27 kJ/mol (30%) off for Si, Ge and their compounds, and 44 (54%) too low for metals' oxides. It orders only 24 of 35 clear pairs of films rightly, and wrongly makes nitride faster than silica in dilute HF, and Ge slower than Si in H₂O₂."], "members": [{"member": "Si(SiH₃)(OH)₂–SiH₃", "note": "Associative.", "ωB97M-V": 42.4, "PBE0-D3(BJ)": 48.8, "r²SCAN-D4": 42.5, "LC-ωPBE-D3(BJ)": 67.0, "CCSD(T)": 50.5, "ωB97M-V in C-PCM": 36.6}, {"member": "Si(GeH₃)(OH)₂–GeH₃", "note": "Associative.", "ωB97M-V": 41.2, "PBE0-D3(BJ)": 47.5, "r²SCAN-D4": 40.8, "LC-ωPBE-D3(BJ)": 49.9, "CCSD(T)": 49.8, "ωB97M-V in C-PCM": 36.4}, {"member": "Ge(SiH₃)(OH)₂–SiH₃", "note": "Associative.", "ωB97M-V": 124.6, "PBE0-D3(BJ)": 122.4, "r²SCAN-D4": 118.3, "LC-ωPBE-D3(BJ)": 141.6, "CCSD(T)": 134.3, "ωB97M-V in C-PCM": 113.2}, {"member": "Ge(GeH₃)(OH)₂–GeH₃", "note": "Direct.", "ωB97M-V": 117.9, "PBE0-D3(BJ)": 114.9, "r²SCAN-D4": 101.5, "LC-ωPBE-D3(BJ)": 131.3, "ωB97M-V in C-PCM": 99.1}], "agreement": {"margin": 4.0, "all methods": {"on_each_member's_sign": {"agree": 4, "disagree": 0}, "on_each_pair's_order": {"agree": 5, "disagree": 0, "too_close_to_tell": 1}}, "PBE0-D3(BJ) against ωB97M-V": {"on_each_member's_sign": {"agree": 4, "disagree": 0}, "on_each_pair's_order": {"agree": 5, "disagree": 0, "too_close_to_tell": 1}, "mean_difference": 1.88, "mean_absolute_difference_as_percent_of_the_mean_size": 5.5, "mean_absolute_difference_in_changes_between_members_as_percent_of_their_mean_size": 11.3}, "r²SCAN-D4 against ωB97M-V": {"on_each_member's_sign": {"agree": 4, "disagree": 0}, "on_each_pair's_order": {"agree": 5, "disagree": 0, "too_close_to_tell": 1}, "mean_difference": -5.75, "mean_absolute_difference_as_percent_of_the_mean_size": 7.1, "mean_absolute_difference_in_changes_between_members_as_percent_of_their_mean_size": 17.0}, "LC-ωPBE-D3(BJ) against ωB97M-V": {"on_each_member's_sign": {"agree": 4, "disagree": 0}, "on_each_pair's_order": {"agree": 5, "disagree": 0, "too_close_to_tell": 1}, "mean_difference": 15.9, "mean_absolute_difference_as_percent_of_the_mean_size": 19.5, "mean_absolute_difference_in_changes_between_members_as_percent_of_their_mean_size": 15.8}, "ωB97M-V in C-PCM against ωB97M-V": {"on_each_member's_sign": {"agree": 4, "disagree": 0}, "on_each_pair's_order": {"agree": 5, "disagree": 0, "too_close_to_tell": 1}, "mean_difference": -10.2, "mean_absolute_difference_as_percent_of_the_mean_size": 12.5, "mean_absolute_difference_in_changes_between_members_as_percent_of_their_mean_size": 14.6}, "CCSD(T) against ωB97M-V": {"on_each_member's_sign": {"agree": 3, "disagree": 0}, "on_each_pair's_order": {"agree": 2, "disagree": 0, "too_close_to_tell": 1}, "mean_difference": 8.8, "mean_absolute_difference_as_percent_of_the_mean_size": 12.7, "mean_absolute_difference_in_changes_between_members_as_percent_of_their_mean_size": 1.9}}}, {"quantity": "the path's highest free energy above the separate reactants at 25 °C, in kJ/mol", "methods_and_checks": ["Each cluster is a free molecule, whose name gives the bond that breaks after a dash, or as atoms 1 and 2 of its SMILES, and one step's rate isn't a film's etch rate. The functionals' values are def2-TZVPD single points by PySCF 2.15.1, in SMD water unless another continuum is named, on B3LYP-D4's structures, which a learned potential proposed, and with B3LYP-D4's vibrations. Any CCSD(T) is Psi4 1.11's DLPNO, with MP2's correction to the basis limit and ωB97M-V's solvation. The separate reactants are the cluster alone, and the etchant with its waters, each at 1 mol/L but for water, which is pure. Every method's barrier is along the path whose top is the lowest found by ωB97M-V, though it may start from a minimum beside that path, and every method's highest free energy is on that same path, which needn't be the lowest by the other methods. These calculations missed their check against measurements. ωB97M-V's barriers are 13 kJ/mol (17%) off on average for molecules in water, and order 49 of 53 clearly different pairs rightly, but its differences are about as far off as the measured ones are large. Against films' etch rates it's 27 kJ/mol (30%) off for Si, Ge and their compounds, and 44 (54%) too low for metals' oxides. It orders only 24 of 35 clear pairs of films rightly, and wrongly makes nitride faster than silica in dilute HF, and Ge slower than Si in H₂O₂."], "members": [{"member": "Si(SiH₃)(OH)₂–SiH₃", "ωB97M-V": 42.4, "PBE0-D3(BJ)": 48.8, "r²SCAN-D4": 42.5, "LC-ωPBE-D3(BJ)": 67.0, "CCSD(T)": 50.5, "ωB97M-V in C-PCM": 36.6}, {"member": "Si(GeH₃)(OH)₂–GeH₃", "ωB97M-V": 41.2, "PBE0-D3(BJ)": 47.5, "r²SCAN-D4": 40.8, "LC-ωPBE-D3(BJ)": 49.9, "CCSD(T)": 49.8, "ωB97M-V in C-PCM": 36.4}, {"member": "Ge(SiH₃)(OH)₂–SiH₃", "ωB97M-V": 124.6, "PBE0-D3(BJ)": 122.4, "r²SCAN-D4": 118.3, "LC-ωPBE-D3(BJ)": 141.6, "CCSD(T)": 134.3, "ωB97M-V in C-PCM": 113.2}, {"member": "Ge(GeH₃)(OH)₂–GeH₃", "ωB97M-V": 117.9, "PBE0-D3(BJ)": 114.9, "r²SCAN-D4": 101.5, "LC-ωPBE-D3(BJ)": 131.3, "ωB97M-V in C-PCM": 99.1}], "agreement": {"margin": 4.0, "all methods": {"on_each_member's_sign": {"agree": 4, "disagree": 0}, "on_each_pair's_order": {"agree": 5, "disagree": 0, "too_close_to_tell": 1}}, "PBE0-D3(BJ) against ωB97M-V": {"on_each_member's_sign": {"agree": 4, "disagree": 0}, "on_each_pair's_order": {"agree": 5, "disagree": 0, "too_close_to_tell": 1}, "mean_difference": 1.88, "mean_absolute_difference_as_percent_of_the_mean_size": 5.5, "mean_absolute_difference_in_changes_between_members_as_percent_of_their_mean_size": 11.3}, "r²SCAN-D4 against ωB97M-V": {"on_each_member's_sign": {"agree": 4, "disagree": 0}, "on_each_pair's_order": {"agree": 5, "disagree": 0, "too_close_to_tell": 1}, "mean_difference": -5.75, "mean_absolute_difference_as_percent_of_the_mean_size": 7.1, "mean_absolute_difference_in_changes_between_members_as_percent_of_their_mean_size": 17.0}, "LC-ωPBE-D3(BJ) against ωB97M-V": {"on_each_member's_sign": {"agree": 4, "disagree": 0}, "on_each_pair's_order": {"agree": 5, "disagree": 0, "too_close_to_tell": 1}, "mean_difference": 15.9, "mean_absolute_difference_as_percent_of_the_mean_size": 19.5, "mean_absolute_difference_in_changes_between_members_as_percent_of_their_mean_size": 15.8}, "ωB97M-V in C-PCM against ωB97M-V": {"on_each_member's_sign": {"agree": 4, "disagree": 0}, "on_each_pair's_order": {"agree": 5, "disagree": 0, "too_close_to_tell": 1}, "mean_difference": -10.2, "mean_absolute_difference_as_percent_of_the_mean_size": 12.5, "mean_absolute_difference_in_changes_between_members_as_percent_of_their_mean_size": 14.6}, "CCSD(T) against ωB97M-V": {"on_each_member's_sign": {"agree": 3, "disagree": 0}, "on_each_pair's_order": {"agree": 2, "disagree": 0, "too_close_to_tell": 1}, "mean_difference": 8.8, "mean_absolute_difference_as_percent_of_the_mean_size": 12.7, "mean_absolute_difference_in_changes_between_members_as_percent_of_their_mean_size": 1.9}}}]}